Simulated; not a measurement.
{"formula": "FrRa2Nb3O10", "space_group": "P4/mmm", "property": "effective masses", "method": {"name": "r²SCAN without spin–orbit coupling or phonons, as the bare bands' conductivity masses, averaged over each edge's carriers at 300 K", "program": "The DFT code and BoltzTraP2 26.3.1", "known_error": "In our tests against HSE06 with spin–orbit coupling, r²SCAN's mean masses were 8% off for the electrons of 12 semiconductors and 13% off for the holes of nine, which were mostly too light."}, "notes": ["A carrier's mass is the harmonic mean over directions.", "The distance to the next band is the least at one k-point, among the states within 0.1 eV of the edge.", "Spin–orbit coupling on its heavy atoms can change the masses markedly.", "Values are capped at 50 mₑ. A heavier mass is only rough, and the interpolation's noise can make it far too light.", "The remaining notes are on the crystal's structure and ground state.", "Nearly all the compounds of Fr and Ra from which the hull is built are copies of like elements' compounds, so a missing competing phase is likelier than usual.", "The gap in r²SCAN is typically 20 to 30% too narrow, by our tests.", "With spin–orbit coupling a gap in r²SCAN is usually too narrow, so it needn't be nearer the real one than the gap without."], "structure": {"cell": {"a": 3.99, "c": 16.306}, "sites": [["Fr", "1a", 0, 0, 0], ["Ra", "2g", 0, 0, 0.3567], ["Nb", "1d", 0.5, 0.5, 0.5], ["Nb", "2h", 0.5, 0.5, 0.2058], ["O", "2e", 0, 0.5, 0.5], ["O", "2h", 0.5, 0.5, 0.0986], ["O", "2h", 0.5, 0.5, 0.3792], ["O", "4i", 0, 0.5, 0.2302]], "relaxed_in": "r²SCAN", "starting_structure": "a guess, made by putting other elements into another crystal's structure, with its cell estimated from like compounds, by learned potentials and a fit to DFT's volumes"}, "values": {"electron_mass_mₑ": 0.46, "electron_masses_by_direction_mₑ": {"in the ab plane": 0.31, "along c": "over 50"}, "electron_density_of_states_mass_mₑ": 0.86, "effective_density_of_conduction_states_at_300_K_per_cm3": 2e+19, "conduction_bottom_at": "Z", "distance_to_the_next_conduction_band_eV": 0.3, "hole_mass_mₑ": 2.8, "hole_masses_by_direction_mₑ": {"in the ab plane": 1.9, "along c": "over 50"}, "hole_density_of_states_mass_mₑ": 5.6, "effective_density_of_valence_states_at_300_K_per_cm3": 3.3e+20, "valence_top_at": "A", "distance_to_the_next_valence_band_eV": 0.0}, "ground_state": {"method": "r²SCAN", "program": "dft", "energy_above_hull_meV_per_atom": 7, "magnetic_order": "none"}, "notes_on_the_results": {"notes": ["Electrons, whose edge lies at Z: 0.31 mₑ in the ab plane and over 100000 along c, with a harmonic mean of 0.46. Their density-of-states mass, with all bands and valleys, is 0.86 mₑ. At the edge's own wavevector, the next band lies 0.32 eV higher. Among the states within 0.1 eV of the edge, that vertical distance falls to about 0.30 eV.", "Holes, whose edge lies at A: 1.85 mₑ in the ab plane and over 15000 along c, with a harmonic mean of 2.77. Their density-of-states mass, with all bands and valleys, is 5.60 mₑ. Two bands meet at the edge, to within 5 meV."]}, "run_times": {"this_property": ["r²SCAN single point with band energies, 2 runs (16 atoms, 32 k-points): 22 s (bands at 1 k-point) and 40 s (bands at 40 k-points) on 4 vCPUs (Intel Xeon).", "r²SCAN single point with band energies, 5 runs (16 atoms, 32 k-points): from 13 s (bands at 68 k-points) to 33 s (bands at 320 k-points) on 16 vCPUs, summing to 1.8 min.", "BoltzTraP2, band interpolation and Boltzmann transport (16 atoms, 10 bands, 310 irreducible k-points): 13 s on 4 vCPUs (AMD EPYC).", "Together these used 34 vCPU-minutes."]}}